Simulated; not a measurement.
{"film": "amorphous Ga–Zn oxide (Ga:Zn = 1:2)", "defect": "one Cl in place of an O", "series": "Cl atoms in place of O in amorphous Ga–Zn oxide (Ga:Zn = 1:2), from site to site", "method": "Plane-wave PAW DFT in our DFT code, at the one k-point (¼, ¼, ¼) and at the film's own fixed lattice. r²SCAN found the structures, with the middle of a smooth cutoff at 330 eV in the searches and then at 540 eV. HSE06, DD-PBE0 and HISS are single points at those structures, at 510 eV. DD-PBE0 has 1/ε∞ = 0.302 of exact exchange, by the film's calculated ε∞, and HISS is a double range-separated hybrid. An even number of electrons was relaxed without spin, and then tested for a lower magnetic state in r²SCAN, but not in the hybrids. \"HSE06, relaxed\" is no single point, but has each structure converged again in HSE06. At each charge DFT relaxed starting structures about the site. Where a first round of those gave a form of the wanted sort, with an even number of electrons, a learned potential proposed more. The lowest form of that sort was taken, which needn't be the lowest in the cell. Where hops were searched, it then settled, step by step, into any lower minimum that it reaches with its charge kept, either over less than 0.2 eV or, if that minimum is no hop away, by a way no higher than its lowest hop. The film wasn't annealed about it. At +1 it's the ion Cl⁻ at the chosen O's site, or within 2.5 Å of it. At −1, r²SCAN searched for a form that traps two further electrons on metals, of which one lies within 4.2 Å of that site or of the ion. Where there is none, or the level (+1/−1) lies over the conduction edge, it's a shallow donor as far as this search shows, and any such trap is at most metastable. Its starts had the ion at or beside its site, so that form and level are for an ion that has had no time to diffuse away. Parting into a neutral vacancy and a distant ion is often lower, and is estimated apart, where both were calculated. That adds the vacancy's formation energy to that of the added ion that is its cell's lowest in r²SCAN, with no interaction or barrier. Charge 0 wasn't searched, since all three traps of one electron that we tested gave it to the band in a larger cell. A hop moves the defect by over 1.5 Å, or changes which anions are bonded to each other. It keeps its charge all the way, and in r²SCAN has a barrier back of at least 0.15 eV. Ways on which the charge leaves for a band weren't aimed at, and don't count. A move of under 2.5 Å counts only if the ion both loses a metal and gains one. Changing places with an O was hardly searched. A hop may only cross the void that it's in, and leaving that can take several times as much, so the lowest doesn't show how mobile it is. Its hops were aimed at places between the film's atoms. Most leave its own site vacant, though an O may move in. Those by way of a second vacancy, which may be far lower, weren't searched. A hop's barrier is r²SCAN's highest saddle over the start, with no zero-point energy or correction for images. Where it has several, those within 0.1 eV of that one were tested too, and some lower ones, as where its prefactor is large. Its rate adds the waiting time over any of them that lengthens the wait by a quarter or more in some method. An untested one may still be the slowest. A rate is along that one way, and counts no time in any minimum but the start. A hop's end may fall further. A single hop may be undone, so these aren't the activation energies of diffusion. Climbing-image nudged elastic bands (NEBs) ran towards the likeliest neighbouring minima. A saddle was sought at each hump, and any that converged was relaxed down both sides, until saddles, or NEBs with no hump, joined the two ends, or a few rounds had run. The lowest hops found are given, with each sort of end in turn. Rates are from harmonic transition-state theory with quantum modes and no thermal expansion, times Skodje and Truhlar's tunnelling factor for a parabolic barrier. A prefactor is one saddle's rate divided by exp(−barrier/kT), so it includes the zero-point energy, which the barrier leaves out. Every method's rate has r²SCAN's prefactor, in which any other mode within 15 cm⁻¹ of zero counts as 15. The modes are the whole cell's, at the lower cutoff. Structures and charges are r²SCAN's. A way that was still unjoined after a few rounds of NEBs was dropped, unless those put it under every joined hop, in which case more were run. In, Ga and Zn count as bonded to O, F or N within 2.65, 2.35 and 2.5 Å, and to Cl within 0.35 more. Two anions are bonded within 2.1 Å, or 2.3 with Cl. A metal's count of O leaves out an added O₂. Its bond to O is broken or made if it passes that length by 0.15 Å on both sides.", "film's_making": "The film is modelled by 7 cubic, periodic and stoichiometric cells of 156 atoms, with no surface and no hydrogen of their own. A learned potential cooled each from a melt, at 30 K/ps from 1,900 to 700 K, at no pressure. Most compositions were cooled more slowly, but those like this one then tend to crystallise. 1 more of this film's cells was dropped for beginning to crystallise. r²SCAN relaxed the cells to zero pressure, though a cube keeps a shear stress of about 1 GPa, and aged them: it put a vacancy (neutral, and +2) or a proton at each O, or a hydride beside each metal atom, relaxed, undid that and relaxed again, and kept any form that was over 0.04 eV lower with no O–O or metal–metal bond. A wider search can still find lower ones. A sputtered or ALD film isn't made so, and its structure may differ.", "known_errors": "At 14 sites of seven such defects in two compositions, r²SCAN's search was repeated with about twice the starts and paths. Two, of F and Cl in an O's place, found lower starts and hadn't ended. Of the others' 14 lowest barriers, eight stayed within 0.05 eV, and six fell, by 3 to 23%, so a lower hop is often missed. Converged again in cells four times as large, in r²SCAN at the lower cutoff, 13 barriers moved by 0.06 eV (root mean square; 4% of their mean), and one of them by about 20%. Another, which moves 26 atoms, didn't converge there. At the same structures, 94 r²SCAN barriers, none of them O₂'s, differed in VASP by 0.05 eV (root mean square; 4% of their mean), and the oxide ion's by 9%. Against the RPA at the same structures, 131 barriers of F, Cl, N₂ and the oxide ion differed by 8% in r²SCAN, 4% in HSE06, 5% in DD-PBE0 and 14% in HISS (root mean squares, over their mean of 1.3 eV). These defects' prefactors weren't tested, and nor was the harmonic approximation.", "lab_check": "We know of no measured barrier or rate that is surely this defect's, so these values are unchecked.", "cell": {"atoms": "Ga24 Zn48 O84", "side_Å": 12.56, "film's_density_g/cm³": 5.14}, "site": "cell 1, site 123 (GaZn3), an O that was chosen at random, apart from its cell's others", "charges": [{"charge": "+1", "start": {"it_is": "a chloride ion", "its_anions": [{"atom": "Cl", "its_metals_(and_how_many_O_each_has)": "Zn at 2.40 Å (3 O), Ga at 2.44 Å (4 O), Zn at 2.64 Å (4 O), Zn at 2.79 Å (3 O)", "Bader_charge_e": -0.67}]}, "search": "18 relaxations at neighbouring places, 11 NEBs and 13 saddles, some of which may be the same", "hops": [{"hop": "Cl moves to another place", "its_move_Å": 3.0, "its_metals": {"kept": "Zn", "lost": "GaZn2", "gained": "Zn2"}, "from_its_site_at_the_start_and_the_end_Å": [0.5, 3.1], "an_O_ends_within_1_Å_of_where_it_was": false, "saddles_on_the_way": 4, "film's_change": {"furthest_move": "Cl by 3.00 Å", "move_over_0.5_Å": "1 Cl, 3 O and 2 Zn", "bonds_broken": "4 Zn–O", "bonds_made": "1 Ga–O and 5 Zn–O"}, "saddle": {"its_unstable_mode_moves_most": "Cl", "its_anions": [{"atom": "Cl", "its_metals_(and_how_many_O_each_has)": "Zn at 2.45 Å (3 O), Zn at 2.48 Å (3 O), Ga at 2.65 Å (4 O)", "Bader_charge_e": -0.66}], "atoms_within_3.5_Å_of_the_moving_Cl_xyz": "Cl 0.00 0.00 0.00; Zn -1.51 -0.50 1.87; Zn -0.30 1.51 -1.94; Ga 1.84 -0.92 1.67; O 0.57 0.10 2.71; O -0.21 -2.71 -1.37; O -0.77 2.90 -0.78; Zn 0.90 1.95 2.26; O -0.87 -2.33 1.91; O 2.24 -2.23 0.35; O 1.27 0.90 -2.82; O -0.89 2.59 1.95; Zn -1.28 -3.15 0.21", "imaginary_wavenumber_cm⁻¹": 34}, "end": {"it_is": "a chloride ion", "its_anions": [{"atom": "Cl", "its_metals_(and_how_many_O_each_has)": "Zn at 2.41 Å (4 O), Zn at 2.44 Å (3 O), Zn at 2.50 Å (3 O)", "Bader_charge_e": -0.66}]}, "end_over_the_start_eV": {"r²SCAN": 1.26, "HSE06": 1.31, "DD-PBE0": 1.33, "HISS": 1.43, "HSE06, relaxed": 1.31}, "barrier_eV": {"r²SCAN": 1.49, "HSE06": 1.58, "DD-PBE0": 1.62, "HISS": 1.8}, "barrier's_range_across_methods": {"eV": 0.3, "percent_of_their_mean": 19}, "zero-point_change_eV": -0.05, "other_saddles_that_slow_it": [{"over_r²SCAN's_highest_eV": {"r²SCAN": -0.01, "HSE06": -0.03, "DD-PBE0": -0.05, "HISS": -0.12}, "imaginary_wavenumber_cm⁻¹": 39, "zero-point_change_eV": -0.02, "prefactor_THz": {"100 °C": 73.0, "250 °C": 74.0, "400 °C": 75.0}}], "rates": {"100 °C": {"prefactor_THz": 110.0, "log10_of_the_rate_per_second": {"r²SCAN": -6.4, "HSE06": -7.5, "DD-PBE0": -8.0, "HISS": -10.2}, "range_in_decades": 3.8}, "250 °C": {"prefactor_THz": 100.0, "log10_of_the_rate_per_second": {"r²SCAN": -0.7, "HSE06": -1.5, "DD-PBE0": -1.8, "HISS": -3.3}, "range_in_decades": 2.7}, "400 °C": {"prefactor_THz": 96.0, "log10_of_the_rate_per_second": {"r²SCAN": 2.5, "HSE06": 1.9, "DD-PBE0": 1.7, "HISS": 0.5}, "range_in_decades": 2.0}}, "notes": ["At the saddle, a run in relaxed HSE06 failed.", "Its rates count the other saddle given too, while the barrier and the prefactor beside them are those of r²SCAN's highest alone. A height over it is from single points at both saddles, as the search left them, with spin tested only at a narrow gap."]}], "barriers_of_the_other_hops_that_were_found,_in_r²SCAN_at_the_lower_cutoff_eV": [2.76]}], "note_on_the_runs": "A run of rough relaxations has up to four, with the time of all and the steps of the longest.", "run_times": ["rough r²SCAN relaxations of a search, in our DFT code, 5 runs (156 atoms): 289 to 589 s each on 4 vCPUs (AMD EPYC).", "rough r²SCAN bands, with their saddles and descents, in our DFT code, 11 runs (156 atoms): 479 to 4,077 s each on 4 vCPUs (AMD EPYC, AMD EPYC 9755, Intel Xeon).", "r²SCAN saddle search and single point, in our DFT code (156 atoms): 546 s on 8 vCPUs (Intel Xeon).", "single points in HSE06, DD-PBE0, HISS, with the search for lower states, in our DFT code (156 atoms): 39 s on one H100.", "r²SCAN relaxation and single point, in our DFT code (156 atoms): 147 s on 8 vCPUs (AMD EPYC).", "single points in HSE06, DD-PBE0, HISS, with the search for lower states, in our DFT code (156 atoms): 975 s on 16 vCPUs (Intel Xeon).", "HSE06 relaxation and single point, in our DFT code (156 atoms): 383 s on 16 vCPUs (AMD EPYC).", "the whole cell's rough r²SCAN force constants, by finite differences, in our DFT code, 2 runs (156 atoms): 15,101 to 15,157 s each on 4 vCPUs (Intel Xeon).", "the whole cell's rough r²SCAN force constants, by finite differences, in our DFT code (156 atoms): 165 s on one H100.", "single points in r²SCAN, HSE06, DD-PBE0, HISS, with the search for lower states, in our DFT code, 2 runs (156 atoms): 39 to 52 s each on one H100."]}